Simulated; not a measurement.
{"property": "local vibrational modes of a defect", "host": "4H-SiC", "formula": "SiC", "defect": "P on a site of Si paired with Sc on a site of Si", "symbol": "P_Si–Sc_Si", "charge": "+1", "space_group_of_the_host": "P6_3mc", "series": ["Local modes of P on a site of Si paired with another defect, in 4H-SiC", "Local modes of P_Si–Sc_Si in 4H-SiC, by charge", "Local modes of P_Si–Sc_Si(+1) across hosts"], "method": "Every value is calculated by DFT, and not measured, in the plane-wave PAW program VASP 6.6.1, and is in the meta-GGA r²SCAN unless it's under another method's name. The cell has 96 sites, on the lattice of r²SCAN in our DFT code, with one mean-value k-point, a cutoff of 500 eV and the PAW files C_GW_new, P_GW, Sc_sv_GW and Si. Its charge has a uniform background, and its forces no correction for that. Each run began with a rough one in PBEsol, from neutral atoms, whose mismatch in charge can set off a BRMIX warning there. The form and spin that it starts from were the lowest at this charge in HSE06, in a search of many sites, shapes and spins in our DFT code, on an earlier build, in which this charge is stable for some Fermi levels. That leaves out states whose carrier spreads into the host's bands. Such a search misses a lower form in about 4% of cases. r²SCAN relaxed that start, and moved the light atom (P#1) by ±0.02 Å along three axes. The other force constants began as the perfect supercell's in r²SCAN, with guessed springs for new bonds. Those that a local mode needs were then calculated, by further moves along it, until at least 95% of it lay along calculated moves. That analysis is by our own code. To compare methods, the screened hybrid HSE06 and the GGAs PBEsol and RPBE were each set to relax the defect in that cell, and to move it there along the highest of those modes, up to three (only the highest of a degenerate set), allowing for a small change in their shape. All keep that one lattice. Each method's own would change its values. There is no dispersion term, spin–orbit coupling, temperature or zero-point expansion of the lattice.", "lab_check": "For modes of heavier atoms, r²SCAN passed a check against 45 measured lines in semiconductors, with none in an oxide. It found no mode for one. Its harmonic values of the rest were 2.0% off on average and 9% at worst, and its changes between defects in one host were 8% off, with the right sign in 269 of the 270 that were over 3%. HSE06 was about 2% off, and PBEsol and RPBE 3 to 4% too low. Over both H and heavier atoms, 45 isotope shifts were 4.6% off. Most of the measured lines were read in abstracts, reviews and tables, and no mode in a gap of the host's bands was among them.", "known_error": "In 95 defects in oxides, nitrides and other crystals with wide gaps, a cell of about twice this size changed local modes by 0.5% on average and 2.6% at most, but for one that relaxed otherwise. A 2×2×2 k-mesh changed those of about 120 defects by 0.2% on average and 3% at most. Harder PAW files at 950 eV changed 115 defects' modes by 0.5% on average and 7% at most. Moving every atom changed three defects' by at most 0.2%. A mode near a band's edge can count as local in one cell and not in another, and one can be missed if it's weakly localised, above all in a gap, or if it lies mostly on a displaced neighbour. Under 1,000 cm⁻¹ HSE06's values, which come from its forces, are now and then rough. ", "definitions": "A local mode here lies outside the perfect crystal's phonon bands (over 1% above their top, or in a gap and 2.5% clear of them), and has at least 30% of its kinetic energy on the light atoms and their neighbours. The defect's other atoms may have modes of their own, which are given apart, and only where they were calculated and lie over 2% above the bands. The point group is that of the atoms within about 3 Å of the defect, to 0.05 Å. Modes that it makes degenerate are given as one, at their mean, since the cell's shape and its k-points can split them, and can lower the point group too. Wavenumbers are harmonic unless they're called anharmonic, and are for each element's commonest isotope. Whether a mode shows in infrared absorption or Raman scattering isn't calculated. A light atom's force constants and own wavenumbers are with every other atom held, along its three principal axes, and aren't lines of a spectrum. Its quartiles are those of the wavenumbers among which its kinetic energy along that axis is shared once all atoms move. Inside the host's bands these are rough, since they rest mostly on the perfect crystal's force constants, and are no sharp lines. A small v is a vacancy.", "notes": ["In the search this charge was not stable in r²SCAN, so it may not occur in equilibrium."], "structure_in_r²SCAN": {"shape": "One Sc lies on a 4-fold site of Si, with 5 C at 2.09 to 2.94 Å. One P lies on a 4-fold site of Si, with 4 C at 1.75 to 1.84 Å. Those two atoms are 3.18 Å apart.", "point_group": "C1", "atoms_Å": {"P#1": "0.000 0.000 0.000", "C#2": "0.147 -1.615 -0.657", "C#3": "1.472 0.878 -0.592", "C#4": "-1.516 0.835 -0.599", "C#5": "-0.030 -0.020 1.835", "Sc#6": "-1.567 -2.769 -0.125", "C#7": "-1.568 -2.696 -3.068", "C#8": "-1.587 -4.826 -0.725"}, "largest_force_left_eV/Å": 0.01}, "electrons_in_r²SCAN": {"net_spin_μB": 1, "moments_in_the_atoms'_spheres_μB": {"Sc#6": 0.08, "C#8": 0.32}, "least_gap_within_one_spin_at_the_k_point_eV": 0.48, "energies_of_other_net_spins_above_it_unrelaxed_eV": {"3 μB": 2.98}}, "top_of_the_host's_phonon_bands_in_r²SCAN": "956 cm⁻¹, from the force constants of a perfect cell of 160 sites. Those lack the long-range field of the longest longitudinal optical waves, which may lie higher, or in a gap. Without that field a gap among the optical bands can also close, and a mode in it then isn't listed.", "local_modes": [{"r²SCAN_wavenumber_cm⁻¹": 674, "degeneracy": 1, "lies": "in the gap between the host's phonon bands, from 627 to 740 cm⁻¹", "motion": "It's mostly a motion of other atoms, with under a tenth of its kinetic energy on P#1.", "shares_of_its_kinetic_energy": {"C#2": 0.6, "C#7": 0.07, "Sc#6": 0.05, "C#3": 0.03, "C#4": 0.02, "C#8": 0.02}, "moves_for_a_longest_of_1": {"P#1": "-0.05 -0.02 0.03", "C#2": "0.83 0.30 -0.47", "C#3": "-0.10 0.17 0.08", "C#4": "-0.11 -0.15 0.06", "C#5": "-0.05 -0.12 0.01", "Sc#6": "-0.11 -0.10 0.04", "C#7": "-0.09 -0.03 0.33", "C#8": "-0.01 0.17 0.08"}, "isotopes_in_r²SCAN": [{"change": "¹³C in place of ¹²C at C#2", "wavenumber_cm⁻¹": 658, "shift_cm⁻¹": -16.6}], "by_method_cm⁻¹": {"r²SCAN": 674, "HSE06": 679, "PBEsol": 656, "RPBE": 662}, "methods'_range_as_%_of_their_mean": 3.4}], "light_atoms_in_r²SCAN": [{"atom": "P#1", "neighbours_Å": {"C#2": 1.749, "C#3": 1.814, "C#4": 1.831, "C#5": 1.835}, "principal_axes": [{"axis": "-0.03 0.94 0.33", "force_constant_eV/Å²": 34.6, "own_wavenumber_cm⁻¹": 551, "quartiles_cm⁻¹": [340, 440, 610]}, {"axis": "1.00 0.00 0.07", "force_constant_eV/Å²": 29.5, "own_wavenumber_cm⁻¹": 509, "quartiles_cm⁻¹": [340, 430, 580]}, {"axis": "-0.07 -0.33 0.94", "force_constant_eV/Å²": 29.0, "own_wavenumber_cm⁻¹": 504, "quartiles_cm⁻¹": [330, 420, 570]}]}], "bonds_by_method_Å": {"mean from P#1 to C#2 and C#3": {"r²SCAN": 1.782, "HSE06": 1.781, "PBEsol": 1.781, "RPBE": 1.785}}, "host_crystal": {"primitive_cell_Å": ["3.0779 0.0000 0.0000", "-1.5390 2.6655 0.0000", "0.0000 0.0000 10.0772"], "supercell_matrices": {"96 sites": [[4, 2, 0], [-2, 2, 0], [1, 2, 1]]}}, "run_times": ["r²SCAN relaxation, force constants and local modes, in VASP, in the small cell (96 atoms): 3,049 s on 16 vCPUs (AMD EPYC).", "HSE06 relaxation and displacements, in VASP, in the small cell (96 atoms): 2,584 s on 32 vCPUs (AMD EPYC).", "PBEsol relaxation and displacements, in VASP, in the small cell (96 atoms): 477 s on 16 vCPUs (Intel Xeon).", "RPBE relaxation and displacements, in VASP, in the small cell (96 atoms): 562 s on 16 vCPUs (AMD EPYC).", "r²SCAN single point at another spin, in VASP, in the small cell (96 atoms): 178 s on 16 vCPUs (AMD EPYC)."]}